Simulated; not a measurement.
{"material": "Cmcm ScGe(001) on Fm-3m RbI(100)", "family": "metals on semiconductors and insulators", "design": {"substrate": "RbI", "film": "ScGe", "fit": 1}, "method": "One abrupt interface between two stoichiometric slabs in vacuum, at 0 K, with the film strained to the substrate. Indices are on the axes of each space group's standard setting. Each crystal was relaxed beforehand in r²SCAN+rVV10 in VASP. The learned potential PET-MAD ranked its faces and endings, and with D3 chose the arrangement, and but for magnetic metals and some other magnets set the film's thinning and inner displacements and each slab's far face, which DFT holds as they are. r²SCAN+rVV10 in our DFT code (PAW, 480 eV, dipole correction) relaxed up to 6 Å on each side of the interface, and the same atoms of each slab alone, for up to three pairs of endings. The values are those of the pair with the highest work of separation less the cost of its two cuts, which is the potential's less what the bare slabs gain in DFT. Band edges are those of the unstrained bulk crystals in HSE06, plus any spin–orbit shift from r²SCAN in VASP, lined up by the atoms' potentials in each slab's middle, and followed to the interface along any field there.", "check_against_measurements": {"summary": "The barriers were compared with published measurements on 249 pairs, whatever face was measured and with a pair's two barriers related by its measured gap, and were 0.45 eV off for electrons and 0.53 for holes (root mean square), with the largest misses on wide gaps. Their differences between two substrates under one metal beat predicting none, though for electrons only narrowly without the gaps of over 5 eV, but those between two metals on one substrate didn't: they were 0.44 eV off against 0.38, though 70% of those measured at 0.2 eV or more had the right sign. The works were compared with those of 62 pairs, mostly from liquid drops on ceramics or glass and then raised by 28% (the median by which the solid metals' calculated surface energies exceed their liquids' measured surface tensions), and were 0.76 J/m² too high on average, most of all on nitrides, SiC and diamond, and their differences were worse than predicting none (1.04 against 0.54 J/m²). The dipole is unchecked. Where two metals' barriers were calculated to differ by 0.65 eV or more, the measured difference was typically a third of that, so a ranking of metals is the calculation's, and may not hold in real contacts. The 25 electron barriers that were calculated at 0.6 eV or less, with 1.5 eV or more for holes, were 0.5 eV too low on average. About a fifth of the library was added after this comparison: most of its magnets, ordered alloys and semimetals, every crystal of over 24 atoms, and those with Pr, Nd or a noble gas. Eleven electron barriers with those metals, seven of them Cr's, were then 0.77 eV off, or 0.43 without Cr on BN, which was 2.2 eV too low. Three more were stopped unfinished.", "properties": {"electron barrier": {"bar": "missed, with an error in a change of substrate of 0.63 eV, against a bar of 0.40 and 1.31 for predicting no change", "least_change_taken_as_resolved": "0.65 eV"}, "hole barrier": {"bar": "missed, with an error in a change of substrate of 0.80 eV, against a bar of 0.40 and 1.71 for predicting no change", "least_change_taken_as_resolved": "0.8 eV"}}, "failed": {"a barrier's change between two metals on one substrate": "an error of 0.44 eV, against a bar of 0.40 and 0.38 for predicting no change", "work of separation": "an error in a change of 1.04 J/m², against a bar of 0.45 and 0.54 for predicting no change"}}, "known_limit": "Against measurements of liquid metals on crystals with a gap, this method's works of separation did worse than predicting no change. They are those of ideal, clean faces, and can be many times the measured ones, above all on diamond, SiC and nitrides. Our DFT code often warns that a k-mesh, which is shifted off Γ, lacks the crystal's symmetry. For 107 bulk crystals with that warning, the HSE06 gaps were within 0.1 eV of VASP's. Its effect on the slabs is untested.", "warnings": ["Nothing tests how far the two crystals would react in time, or whether this interface could be grown. Other faces, endings or oxygen contents can give very different values."], "substrate": {"formula": "RbI", "space_group": "Fm-3m", "lattice_lengths_A": [7.315, 7.315, 7.315], "face": "(100)", "cells_in_the_ending": 1, "outer_planes_before_relaxing": "RbI, RbI at 3.7 Å", "on_the_relaxed_bare_face": "each element's outermost atom lies at a depth of 0.0 Å for I and 0.0 Å for Rb", "hse06_gap_eV": 4.61, "r2scan_rvv10_gap_without_spin_orbit_coupling_eV": 4.42, "spin_orbit_coupling_included": true, "bare_ionisation_energy_eV": 5.89, "bare_electron_affinity_eV": 1.28}, "film": {"formula": "ScGe", "space_group": "Cmcm", "lattice_lengths_A": [4.009, 10.064, 3.758], "face": "(001)", "cells_in_the_ending": 1, "outer_planes_before_relaxing": "ScGe, ScGe at 1.9 Å", "on_the_relaxed_bare_face": "each element's outermost atom lies at a depth of 0.0 Å for Ge and 0.2 Å for Sc", "note": "The lattice lengths are the unstrained crystal's, and the bare levels the strained film's.", "bare_work_function_eV": 3.85}, "fit": "5 cells of ScGe(001) on 4 of RbI(100), with [010] along [011], in 107.0 Å² and 110 atoms; the film is strained by +3.2% and +2.8% in the plane and −1.5% along its normal", "values": {"electron_barrier_eV": 1.11, "hole_barrier_eV": 3.49, "work_of_separation_J_per_m2": 0.5, "shortest_distance_across_A": 3.07, "interface_dipole_eV": 1.46}, "standard_errors": {}, "definitions": {"electron_barrier_eV": "The substrate's conduction edge less the Fermi level.", "hole_barrier_eV": "The Fermi level less the substrate's valence edge.", "work_of_separation_J_per_m2": "The energy to part the interface into two relaxed slabs, with the film still strained.", "shortest_distance_across_A": "The shortest distance between an atom of the substrate and one of the film.", "interface_dipole_eV": "How far joining raises the film's levels against the substrate's, from where a common vacuum level puts them."}, "search": ["the learned potential PET-MAD, with D3's dispersion, relaxed 32 placings, and has a work of separation of 0.61 J/m² for this one", "RbI ends, before relaxing and in one cell of its face, in RbI, RbI at 3.7 Å", "ScGe ends, before relaxing and in one cell of its face, in ScGe, ScGe at 1.9 Å"], "other_endings": [], "bonding": "shortest distance across 3.07 Å (Sc–I, the film's atom first); contacts within 1.17 times their covalent radii and 0.7 Å of both atoms' shortest: Sc–I 2.8 per nm² at 3.07–3.16 Å, Ge–Rb 5.6 per nm² at 3.33–3.91 Å, Sc–Rb 1.9 per nm² at 3.90–3.92 Å", "structure": {"cell_A": [[-10.345, 0.0, 0.0], [-5.173, -10.345, 0.0], [0.0, 0.0, 43.2]], "symbols": "Rb I Rb I Rb I Rb I Rb I Rb I Rb I Rb I Rb I Rb I Rb I Rb I Rb I Rb I Rb I Rb I Rb I Rb I Rb I Rb I Sc Ge Sc Ge Sc Ge Sc Ge Sc Ge Sc Ge Sc Ge Sc Ge Sc Ge Sc Ge Sc Ge Sc Ge Sc Ge Sc Ge Sc Ge Sc Ge Sc Ge Sc Ge Sc Ge Sc Ge Sc Ge Sc Ge Sc Ge Sc Ge Sc Ge Sc Ge Sc Ge Sc Ge Sc Ge Sc Ge Sc Ge Sc Ge Sc Ge Sc Ge Sc Ge", "substrate_atoms": 40, "positions_from_the_learned_potential_A": [[-10.34, -5.17, 7.12], [-7.76, -2.58, 7.09], [-7.75, -2.58, 10.75], [-5.18, -5.17, 10.76], [-10.35, -5.17, 14.42], [-7.76, -2.59, 14.42], [-7.77, -2.64, 18.05], [-10.39, -5.2, 18.23], [-10.31, -5.37, 21.84], [-7.77, -2.82, 21.91], [-5.17, -5.17, 7.12], [-2.59, -2.58, 7.09], [-2.58, -2.58, 10.75], [-10.35, -5.17, 10.76], [-5.17, -5.17, 14.42], [-2.59, -2.59, 14.42], [-2.6, -2.58, 18.05], [-5.16, -5.21, 18.03], [-5.07, -5.1, 21.54], [-2.64, -2.37, 21.94], [-10.34, -10.34, 7.12], [-7.76, -7.75, 7.09], [-7.75, -7.75, 10.75], [-5.18, -10.34, 10.76], [-5.17, -0.0, 14.42], [-7.76, -7.76, 14.42], [-7.78, -7.78, 18.03], [-5.22, -0.02, 18.2], [-10.32, -10.16, 21.81], [-7.58, -7.76, 21.82], [-5.17, -10.34, 7.12], [-12.93, -7.75, 7.09], [-12.92, -7.75, 10.75], [-10.35, -10.34, 10.76], [0.0, 0.0, 14.42], [-12.93, -7.76, 14.42], [-12.94, -7.78, 18.02], [-10.34, -0.01, 18.06], [-10.25, -0.15, 21.57], [-13.11, -7.8, 22.34], [-12.54, -9.78, 35.92], [-5.37, -9.78, 36.11], [-9.83, -1.5, 34.19], [-6.95, -1.5, 34.13], [-12.58, -9.78, 32.27], [-5.06, -9.77, 32.28], [-9.74, -1.5, 30.44], [-6.91, -1.51, 30.44], [-12.57, -9.78, 28.62], [-5.07, -9.78, 28.6], [-9.8, -1.52, 26.69], [-6.96, -1.47, 26.72], [-12.56, -9.69, 24.96], [-5.29, -9.79, 24.84], [-7.36, -7.71, 35.92], [-10.54, -7.71, 36.11], [-9.83, -9.78, 34.19], [-6.95, -9.78, 34.13], [-7.41, -7.71, 32.27], [-10.23, -7.71, 32.28], [-9.74, -9.77, 30.44], [-6.91, -9.78, 30.44], [-7.39, -7.71, 28.6], [-10.22, -7.71, 28.62], [-9.78, -9.78, 26.71], [-6.94, -9.8, 26.72], [-7.32, -7.71, 24.86], [-10.36, -7.71, 24.89], [-12.54, -5.64, 35.92], [-5.37, -5.64, 36.11], [-4.66, -7.71, 34.19], [-12.13, -7.71, 34.13], [-12.58, -5.64, 32.27], [-5.06, -5.64, 32.28], [-4.57, -7.7, 30.44], [-12.08, -7.71, 30.44], [-12.57, -5.64, 28.62], [-5.07, -5.63, 28.6], [-4.63, -7.71, 26.72], [-12.1, -7.71, 26.76], [-12.56, -5.72, 24.97], [-5.29, -5.63, 24.83], [-7.36, -3.57, 35.92], [-10.54, -3.57, 36.11], [-9.83, -5.64, 34.19], [-6.95, -5.64, 34.13], [-7.41, -3.57, 32.27], [-10.23, -3.57, 32.28], [-9.74, -5.64, 30.44], [-6.91, -5.64, 30.44], [-7.4, -3.56, 28.6], [-10.23, -3.57, 28.6], [-9.78, -5.63, 26.71], [-6.93, -5.62, 26.72], [-7.34, -3.52, 24.87], [-10.47, -3.6, 24.83], [-2.19, -1.5, 35.92], [-5.37, -1.5, 36.11], [-4.66, -3.57, 34.19], [-12.13, -3.57, 34.13], [-2.23, -1.5, 32.27], [-5.06, -1.5, 32.28], [-4.57, -3.57, 30.44], [-12.08, -3.57, 30.44], [-2.23, -1.51, 28.61], [-5.06, -1.5, 28.6], [-4.63, -3.55, 26.69], [-12.13, -3.59, 26.72], [-2.18, -1.56, 24.87], [-5.3, -1.47, 24.83]], "relaxed_positions_A": [[-10.34, -5.17, 7.12], [-7.76, -2.58, 7.09], [-7.75, -2.58, 10.75], [-5.18, -5.17, 10.76], [-10.35, -5.17, 14.42], [-7.76, -2.59, 14.42], [-7.77, -2.62, 18.1], [-10.38, -5.19, 18.14], [-10.34, -5.36, 21.83], [-7.79, -2.81, 21.83], [-5.17, -5.17, 7.12], [-2.59, -2.58, 7.09], [-2.58, -2.58, 10.75], [-10.35, -5.17, 10.76], [-5.17, -5.17, 14.42], [-2.59, -2.59, 14.42], [-2.6, -2.58, 18.11], [-5.17, -5.18, 17.99], [-5.09, -5.09, 21.53], [-2.66, -2.38, 21.85], [-10.34, -10.34, 7.12], [-7.76, -7.75, 7.09], [-7.75, -7.75, 10.75], [-5.18, -10.34, 10.76], [-5.17, 0.0, 14.42], [-7.76, -7.76, 14.42], [-7.77, -7.77, 18.09], [-5.2, -0.01, 18.12], [-10.33, -10.16, 21.8], [-7.62, -7.76, 21.78], [-5.17, -10.34, 7.12], [-12.93, -7.75, 7.09], [-12.92, -7.75, 10.75], [-10.35, -10.34, 10.76], [0.0, 0.0, 14.42], [-12.93, -7.76, 14.42], [-12.95, -7.78, 18.11], [-10.35, -0.02, 18.0], [-10.27, -0.14, 21.55], [-13.12, -7.8, 21.87], [-12.54, -9.78, 35.97], [-5.37, -9.78, 36.16], [-9.83, -1.5, 34.24], [-6.96, -1.5, 34.18], [-12.58, -9.78, 32.32], [-5.06, -9.78, 32.34], [-9.74, -1.5, 30.49], [-6.92, -1.51, 30.5], [-12.57, -9.78, 28.64], [-5.04, -9.77, 28.62], [-9.77, -1.51, 26.72], [-6.91, -1.49, 26.75], [-12.55, -9.71, 25.0], [-5.3, -9.78, 24.81], [-7.37, -7.71, 35.97], [-10.55, -7.71, 36.16], [-9.83, -9.78, 34.24], [-6.96, -9.78, 34.18], [-7.41, -7.71, 32.32], [-10.23, -7.71, 32.34], [-9.74, -9.77, 30.49], [-6.92, -9.78, 30.5], [-7.38, -7.7, 28.62], [-10.19, -7.7, 28.64], [-9.75, -9.77, 26.72], [-6.9, -9.8, 26.72], [-7.29, -7.71, 24.83], [-10.45, -7.7, 24.83], [-12.54, -5.64, 35.97], [-5.37, -5.64, 36.16], [-4.66, -7.71, 34.24], [-12.13, -7.71, 34.18], [-12.58, -5.64, 32.32], [-5.06, -5.64, 32.34], [-4.57, -7.7, 30.49], [-12.09, -7.71, 30.5], [-12.57, -5.63, 28.64], [-5.04, -5.62, 28.62], [-4.6, -7.71, 26.74], [-12.05, -7.71, 26.79], [-12.56, -5.69, 25.03], [-5.29, -5.62, 24.82], [-7.37, -3.57, 35.97], [-10.55, -3.57, 36.16], [-9.83, -5.64, 34.24], [-6.96, -5.64, 34.18], [-7.41, -3.57, 32.32], [-10.23, -3.57, 32.34], [-9.74, -5.64, 30.49], [-6.92, -5.64, 30.5], [-7.39, -3.56, 28.62], [-10.2, -3.56, 28.63], [-9.75, -5.64, 26.73], [-6.9, -5.63, 26.72], [-7.32, -3.5, 24.85], [-10.49, -3.59, 24.83], [-2.19, -1.5, 35.97], [-5.37, -1.5, 36.16], [-4.66, -3.57, 34.24], [-12.13, -3.57, 34.18], [-2.24, -1.5, 32.32], [-5.06, -1.5, 32.34], [-4.57, -3.57, 30.49], [-12.09, -3.57, 30.5], [-2.22, -1.5, 28.63], [-5.04, -1.49, 28.63], [-4.6, -3.55, 26.72], [-12.08, -3.58, 26.76], [-2.15, -1.58, 24.86], [-5.32, -1.47, 24.82]], "largest_force_eV_per_A": 0.041}, "run_times": ["structure search with the learned potential PET-MAD and D3 (110 atoms): 100 s on 16 vCPUs (AMD EPYC).", "r²SCAN+rVV10 potentials and edges of a bulk crystal in our DFT code (2 atoms): 3 s on 16 vCPUs (AMD EPYC).", "HSE06 band edges of a bulk crystal in our DFT code (2 atoms): 5 s on 16 vCPUs (AMD EPYC).", "r²SCAN+rVV10 relaxation of a slab in our DFT code, 3 runs (40 to 110 atoms): 53 to 235 s each on 16 vCPUs (Intel Xeon).", "r²SCAN+rVV10 single point of a slab in our DFT code (110 atoms): 101 s on 60 vCPUs (AMD EPYC).", "r²SCAN+rVV10 single point of a slab in our DFT code, 2 runs (40 to 70 atoms): 72 to 78 s each on 16 vCPUs (Intel Xeon)."]}